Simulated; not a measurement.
{"formula": "Y2Cu3In5", "space_group": "Ibam", "property": "Bader charges", "method": {"name": "r²SCAN, with Bader's analysis of the density", "program": "our DFT code", "known_error": "In our tests on over 100 crystals, our DFT code's and VASP's mean charges of an element differed by 0.01 e in the median, and by about 0.3 e at most, in perchlorates, where our DFT code's match a calculation with all the electrons."}, "notes": ["Sites are numbered by element in the order of the structure's list, and are given only where an element's atoms differ by 0.05 e or more.", "A Bader charge is not an oxidation state: in a salt it's usually smaller, and in an alloy it also counts how the atoms share the space.", "Our own script averages the atoms' charges, and gives any maximum of the density on a bond between two like atoms of a non-metal or metalloid to those atoms.", "Electrons between the atoms, as in an electride, count as an atom's unless the density has a maximum there."], "structure": {"cell": {"a": 11.092, "b": 12.324, "c": 6.202}, "sites": [["Y", "8j", 0.2406, 0.3612, 0], ["Cu", "4a", 0, 0, 0.25], ["Cu", "8j", 0.125, 0.6323, 0], ["In", "4b", 0.5, 0, 0.25], ["In", "8g", 0, 0.2401, 0.25], ["In", "8j", 0.155, 0.0976, 0]], "relaxed_in": "r²SCAN", "starting_structure": "a guess, made by putting other elements into a known structure and scaling its cell"}, "values": {"mean_charges_e": {"Y": 1.65, "Cu": -0.59, "In": -0.31}, "charges_of_unlike_sites_e": {"Cu1": -0.33, "Cu2": -0.72, "In1": -0.12, "In2": -0.27, "In3": -0.44}, "mean_basin_volumes_Å3": {"Y": 18.1, "Cu": 18.2, "In": 24.2}}, "ground_state": {"method": "r²SCAN", "program": "our DFT code", "energy_above_hull_meV_per_atom": 75, "magnetic_order": "none"}, "run_times": {"this_property": ["Our DFT code, r²SCAN single point with Bader charges (20 atoms, 256 k-points): 41 s on 16 vCPUs (Intel Xeon)."]}}